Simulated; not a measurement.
{"series": "Ordered monolayers: R–SO₃H → RSO₃* + ½ H₂; bare Rh(111); 3.22 molecules per nm²", "what_changes": "the tail", "about": "These values are gathered from the members' own records, and the series may have further members that aren't given here. A pair of members is compared in the methods that have both. The methods disagree on it if two put it in opposite orders, each by more than any stated margin, and it's otherwise too close to tell if one is within that margin. Signs are counted likewise. A percentage is null where the mean size is within the margin. Agreement between methods doesn't show that they're right.", "quantities": [{"quantity": "the energy of the equation, per molecule, in eV", "methods_and_checks": ["Plane-wave PAW DFT in VASP 6.6.1, at 0 K with no vibrations. rev-vdW-DF2 relaxed the structures, and r²SCAN+rVV10, optB88-vdW and BEEF-vdW are single points on those. These calculations missed our marks against measured monolayers, as their changes of work function are off by 69 to 87%, mostly too negative, and their energies are unchecked. A second, harder search of 55 random layers found a packing over 0.1 eV lower for 3 of them, by up to 0.3 eV (16%). It moved their changes of work function, which depend strongly on the packing, by about 0.14 eV (12%) on average, and by up to 1.6 eV."], "members": [{"member": "R = butyl", "rev-vdW-DF2": -1.4, "r²SCAN+rVV10": -1.76, "optB88-vdW": -1.62, "BEEF-vdW": -0.92}, {"member": "R = phenyl", "note": "A ring has leant over, and binds the metal through its own carbons, so its values are unlike an upright layer's, which in BEEF-vdW is often the lower.", "rev-vdW-DF2": -1.99, "r²SCAN+rVV10": -2.4, "optB88-vdW": -2.06, "BEEF-vdW": -1.06}, {"member": "R = octyl", "rev-vdW-DF2": -1.64, "r²SCAN+rVV10": -1.98, "optB88-vdW": -1.96, "BEEF-vdW": -1.23}, {"member": "R = 1H,1H,2H,2H-perfluorodecyl", "rev-vdW-DF2": -1.88, "r²SCAN+rVV10": -2.37, "optB88-vdW": -2.46, "BEEF-vdW": -1.68}, {"member": "R = octadecyl", "rev-vdW-DF2": -2.49, "r²SCAN+rVV10": -2.76, "optB88-vdW": -3.23, "BEEF-vdW": -1.94}], "agreement": {"margin": 0.1, "all methods": {"on_each_member's_sign": {"agree": 5, "disagree": 0}, "on_each_pair's_order": {"agree": 8, "disagree": 2}}, "r²SCAN+rVV10 against rev-vdW-DF2": {"on_each_member's_sign": {"agree": 5, "disagree": 0}, "on_each_pair's_order": {"agree": 9, "disagree": 0, "too_close_to_tell": 1}, "mean_difference": -0.374, "mean_absolute_difference_as_percent_of_the_mean_size": 19.9, "mean_absolute_difference_in_changes_between_members_as_percent_of_their_mean_size": 20.2}, "optB88-vdW against rev-vdW-DF2": {"on_each_member's_sign": {"agree": 5, "disagree": 0}, "on_each_pair's_order": {"agree": 8, "disagree": 1, "too_close_to_tell": 1}, "mean_difference": -0.386, "mean_absolute_difference_as_percent_of_the_mean_size": 20.5, "mean_absolute_difference_in_changes_between_members_as_percent_of_their_mean_size": 67.2}, "BEEF-vdW against rev-vdW-DF2": {"on_each_member's_sign": {"agree": 5, "disagree": 0}, "on_each_pair's_order": {"agree": 8, "disagree": 2}, "mean_difference": 0.514, "mean_absolute_difference_as_percent_of_the_mean_size": 27.3, "mean_absolute_difference_in_changes_between_members_as_percent_of_their_mean_size": 63.2}}}, {"quantity": "the change of work function, in eV", "methods_and_checks": ["Plane-wave PAW DFT in VASP 6.6.1, at 0 K with no vibrations. rev-vdW-DF2 relaxed the structures, and r²SCAN+rVV10, optB88-vdW and BEEF-vdW are single points on those. These calculations missed our marks against measured monolayers, as their changes of work function are off by 69 to 87%, mostly too negative, and their energies are unchecked. A second, harder search of 55 random layers found a packing over 0.1 eV lower for 3 of them, by up to 0.3 eV (16%). It moved their changes of work function, which depend strongly on the packing, by about 0.14 eV (12%) on average, and by up to 1.6 eV."], "members": [{"member": "R = butyl", "rev-vdW-DF2": -2.16, "r²SCAN+rVV10": -2.11, "optB88-vdW": -2.13, "BEEF-vdW": -1.96}, {"member": "R = phenyl", "note": "A ring has leant over, and binds the metal through its own carbons, so its values are unlike an upright layer's, which in BEEF-vdW is often the lower.", "rev-vdW-DF2": -0.22, "r²SCAN+rVV10": -0.1, "optB88-vdW": -0.17, "BEEF-vdW": 0.01}, {"member": "R = octyl", "rev-vdW-DF2": -2.25, "r²SCAN+rVV10": -2.2, "optB88-vdW": -2.2, "BEEF-vdW": -2.03}, {"member": "R = 1H,1H,2H,2H-perfluorodecyl", "rev-vdW-DF2": 0.47, "r²SCAN+rVV10": 0.56, "optB88-vdW": 0.52, "BEEF-vdW": 0.69}, {"member": "R = octadecyl", "rev-vdW-DF2": -0.25, "r²SCAN+rVV10": -0.14, "optB88-vdW": -0.2, "BEEF-vdW": -0.06}], "agreement": {"margin": 0.3, "all methods": {"on_each_member's_sign": {"agree": 3, "disagree": 0, "too_close_to_tell": 2}, "on_each_pair's_order": {"agree": 8, "disagree": 0, "too_close_to_tell": 2}}, "r²SCAN+rVV10 against rev-vdW-DF2": {"on_each_member's_sign": {"agree": 3, "disagree": 0, "too_close_to_tell": 2}, "on_each_pair's_order": {"agree": 8, "disagree": 0, "too_close_to_tell": 2}, "mean_difference": 0.084, "mean_absolute_difference_as_percent_of_the_mean_size": 7.9, "mean_absolute_difference_in_changes_between_members_as_percent_of_their_mean_size": 2.7}, "optB88-vdW against rev-vdW-DF2": {"on_each_member's_sign": {"agree": 3, "disagree": 0, "too_close_to_tell": 2}, "on_each_pair's_order": {"agree": 8, "disagree": 0, "too_close_to_tell": 2}, "mean_difference": 0.046, "mean_absolute_difference_as_percent_of_the_mean_size": 4.3, "mean_absolute_difference_in_changes_between_members_as_percent_of_their_mean_size": 0.5}, "BEEF-vdW against rev-vdW-DF2": {"on_each_member's_sign": {"agree": 3, "disagree": 0, "too_close_to_tell": 2}, "on_each_pair's_order": {"agree": 8, "disagree": 0, "too_close_to_tell": 2}, "mean_difference": 0.212, "mean_absolute_difference_as_percent_of_the_mean_size": 19.8, "mean_absolute_difference_in_changes_between_members_as_percent_of_their_mean_size": 1.4}}}]}